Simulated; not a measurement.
{"material": "P4₂/nmc ZrO₂(100) on R-3 ZnSnF₆(01-12)", "family": "junctions of semiconductors and insulators", "design": {"substrate": "ZnSnF6", "film": "ZrO2 P4_2/nmc", "fit": 1}, "method": "One abrupt interface between two stoichiometric slabs in vacuum, at 0 K, with the film strained to the substrate. Indices are on the axes of each space group's standard setting. Each crystal was relaxed beforehand in r²SCAN+rVV10 in VASP. The learned potential PET-MAD ranked its faces and endings, and with D3 chose the arrangement, and but for magnetic metals and some other magnets set the film's thinning and inner displacements and each slab's far face, which DFT holds as they are. r²SCAN+rVV10 in our DFT code (PAW, 480 eV, dipole correction) relaxed up to 6 Å on each side of the interface, and the same atoms of each slab alone, for up to three pairs of endings. The values are those of the pair with the highest work of separation less the cost of its two cuts, which is the potential's less what the bare slabs gain in DFT. Band edges are those of the unstrained bulk crystals in HSE06, plus any spin–orbit shift from r²SCAN in VASP, lined up by the atoms' potentials in each slab's middle, and followed to the interface along any field there.", "check_against_measurements": {"summary": "The valence offsets were compared with published measurements on 103 pairs, whatever face was measured, and the conduction offsets on 40, many of them derived from measured gaps. They were 0.91 and 0.93 eV off (root mean square). Half of the valence offsets were within 0.38 eV, but 19 missed by over 1 eV, and the worst by 3.9 eV. Sorted afterwards, those with a face that is said to be made neutral by a partly filled plane, or with a warning of a field, did no better than predicting no change, and those with a gap of over 6 eV were about 1.2 eV off. The work and the dipole are unchecked. About a fifth of the library was added after this comparison: most of its magnets, ordered alloys and semimetals, every crystal of over 24 atoms, and those with Pr, Nd or a noble gas.", "properties": {"valence offset": {"bar": "missed, with a mean error in a change of 0.92 eV, against a bar of 0.35 and 1.76 for predicting no change", "least_change_taken_as_resolved": "0.95 eV"}, "conduction offset": {"bar": "missed, with a mean error in a change of 0.70 eV, against a bar of 0.35 and 1.42 for predicting no change", "least_change_taken_as_resolved": "0.95 eV"}}}, "known_limit": "Our DFT code often warns that a k-mesh, which is shifted off Γ, lacks the crystal's symmetry. For 107 bulk crystals with that warning, the HSE06 gaps were within 0.1 eV of VASP's. Its effect on the slabs is untested.", "warnings": ["Nothing tests how far the two crystals would react in time, or whether this interface could be grown. Other faces, endings or oxygen contents can give very different values."], "caution": "Some of these results are doubtful; see the notes after them.", "substrate": {"formula": "ZnSnF6", "space_group": "R-3", "lattice_lengths_A": [5.0, 5.0, 13.991], "face": "(01-12)", "cells_in_the_ending": 1, "outer_planes_before_relaxing": "F, F₂ at 1.3 Å, ZnSn at 1.8 Å, F₂ at 2.4 Å (the cut goes through a plane of F₂, and leaves it partly filled, with F)", "on_the_relaxed_bare_face": "each element's outermost atom lies at a depth of 0.0 Å for F, 1.7 Å for Sn and 2.0 Å for Zn", "hse06_gap_eV": 6.33, "r2scan_rvv10_gap_without_spin_orbit_coupling_eV": 4.55, "spin_orbit_coupling_included": true, "bare_ionisation_energy_eV": 11.96, "bare_electron_affinity_eV": 5.64}, "film": {"formula": "ZrO2", "space_group": "P4_2/nmc", "lattice_lengths_A": [3.596, 3.596, 5.201], "face": "(100)", "cells_in_the_ending": 1, "outer_planes_before_relaxing": "ZrO₂, ZrO₂ at 1.8 Å", "on_the_relaxed_bare_face": "each element's outermost atom lies at a depth of 0.0 Å for O and 0.3 Å for Zr", "note": "The lattice lengths are the unstrained crystal's, and the bare levels the strained film's.", "hse06_gap_eV": 5.69, "r2scan_rvv10_gap_without_spin_orbit_coupling_eV": 4.58, "spin_orbit_coupling_included": true, "bare_ionisation_energy_eV": 6.78, "bare_electron_affinity_eV": 1.09}, "fit": "3 cells of ZrO₂(100) on 2 of ZnSnF₆(01-12), with [001] along [2-1-10], in 54.8 Å² and 179 atoms; the film is strained by +1.7% and −3.9% in the plane and +0.0% along its normal", "values": {"valence_offset_eV": 4.68, "conduction_offset_eV": 4.05, "work_of_separation_J_per_m2": 0.51, "shortest_distance_across_A": 2.24, "interface_dipole_eV": -0.5, "alignment": "staggered (type II), with the lower conduction edge in ZnSnF₆ and the higher valence edge in ZrO₂"}, "standard_errors": {}, "definitions": {"valence_offset_eV": "The film's valence edge less the substrate's.", "conduction_offset_eV": "The film's conduction edge less the substrate's.", "work_of_separation_J_per_m2": "The energy to part the interface into two relaxed slabs, with the film still strained.", "shortest_distance_across_A": "The shortest distance between an atom of the substrate and one of the film.", "interface_dipole_eV": "How far joining raises the film's levels against the substrate's, from where a common vacuum level puts them."}, "search": ["the learned potential PET-MAD, with D3's dispersion, relaxed 32 placings, and has a work of separation of 0.90 J/m² for this one", "ZnSnF₆ ends, before relaxing and in one cell of its face, in F, F₂ at 1.3 Å, ZnSn at 1.8 Å, F₂ at 2.4 Å (the cut goes through a plane of F₂, and leaves it partly filled, with F)", "ZrO₂ ends, before relaxing and in one cell of its face, in ZrO₂, ZrO₂ at 1.8 Å"], "other_endings": [], "bonding": "shortest distance across 2.24 Å (Zr–F, the film's atom first); contacts within 1.17 times their covalent radii and 0.7 Å of both atoms' shortest: Zr–F 3.6 per nm² at 2.24–2.26 Å", "structure": {"cell_A": [[5.0, 0.0, 0.0], [0.0, 10.97, 0.0], [0.0, 0.0, 51.84]], "symbols": "F F F Zn Sn F F F F F F Zn Sn F F F F F F Zn Sn F F F F F F Zn Sn F F F F F F Zn Sn F F F F F F Zn Sn F F F F F F Zn Sn F F F F F F Zn Sn F F F F F F Zn Sn F F F F F F Zn Sn F F F Zr O O Zr O O Zr O O Zr O O Zr O O Zr O O Zr O O Zr O O Zr O O Zr O O Zr O O Zr O O Zr O O Zr O O Zr O O Zr O O Zr O O Zr O O Zr O O Zr O O Zr O O Zr O O Zr O O Zr O O Zr O O Zr O O Zr O O Zr O O Zr O O Zr O O Zr O O Zr O O Zr O O", "substrate_atoms": 80, "positions_from_the_learned_potential_A": [[3.21, 4.76, 6.71], [1.49, 2.9, 7.96], [0.85, 0.16, 8.02], [0.01, 1.8, 8.65], [2.48, 4.57, 8.45], [4.04, 3.46, 9.03], [3.37, 0.79, 9.04], [1.83, 4.37, 10.32], [0.79, 1.62, 10.47], [4.13, 5.19, 11.7], [3.41, 2.42, 11.71], [2.5, 4.13, 12.26], [5.0, 1.39, 12.26], [1.61, 0.37, 12.8], [0.87, 3.08, 12.8], [4.26, 1.16, 14.08], [3.24, 3.89, 14.12], [1.63, 1.98, 15.39], [0.89, 4.69, 15.4], [5.0, 0.93, 15.94], [2.5, 3.67, 15.94], [4.11, 2.65, 16.48], [3.37, 5.36, 16.48], [1.76, 3.44, 17.76], [0.74, 0.69, 17.8], [4.13, 4.26, 19.07], [3.39, 1.48, 19.08], [2.49, 3.2, 19.58], [0.0, 0.46, 19.59], [1.58, 4.9, 20.19], [0.9, 2.1, 20.24], [4.26, 0.21, 21.45], [3.26, 2.87, 21.5], [1.57, 1.05, 23.11], [0.98, 3.8, 22.7], [4.9, 10.93, 23.27], [2.55, 2.77, 23.32], [4.04, 1.63, 23.95], [3.58, 4.39, 23.83], [1.72, 3.07, 25.08], [3.21, 10.24, 6.71], [1.49, 8.38, 7.96], [0.85, 5.64, 8.02], [0.01, 7.29, 8.65], [2.48, 10.06, 8.45], [4.04, 8.94, 9.03], [3.37, 6.27, 9.04], [1.83, 9.86, 10.32], [0.79, 7.1, 10.47], [4.13, 10.68, 11.7], [3.41, 7.91, 11.71], [2.5, 9.62, 12.26], [5.0, 6.87, 12.26], [1.61, 5.86, 12.8], [0.87, 8.57, 12.8], [4.26, 6.65, 14.08], [3.24, 9.38, 14.12], [1.63, 7.46, 15.39], [0.89, 10.17, 15.4], [5.0, 6.41, 15.94], [2.5, 9.15, 15.94], [4.11, 8.14, 16.48], [3.37, 10.85, 16.48], [1.76, 8.93, 17.76], [0.74, 6.17, 17.8], [4.13, 9.74, 19.07], [3.39, 6.97, 19.08], [2.49, 8.69, 19.59], [0.0, 5.95, 19.58], [1.57, 10.38, 20.22], [0.89, 7.61, 20.21], [4.2, 5.74, 21.39], [3.21, 8.53, 21.58], [1.69, 6.49, 22.66], [0.96, 9.26, 23.18], [0.06, 5.48, 23.13], [2.58, 8.12, 23.38], [4.23, 7.12, 23.85], [3.44, 9.79, 24.08], [1.84, 7.36, 25.06], [1.96, 3.37, 44.85], [3.06, 5.2, 45.13], [0.66, 5.2, 45.09], [4.43, 5.19, 43.48], [3.27, 3.37, 43.29], [0.75, 3.36, 43.27], [1.76, 3.37, 41.39], [2.73, 5.2, 41.41], [0.24, 5.19, 41.5], [4.21, 5.19, 39.68], [3.19, 3.37, 39.68], [0.68, 3.37, 39.68], [1.72, 3.36, 37.88], [2.75, 5.19, 37.88], [0.26, 5.19, 37.88], [4.21, 5.19, 36.09], [3.19, 3.37, 36.09], [0.68, 3.37, 36.09], [1.72, 3.36, 34.29], [2.75, 5.19, 34.29], [0.26, 5.19, 34.29], [4.21, 5.19, 32.49], [3.19, 3.37, 32.49], [0.68, 3.37, 32.49], [1.74, 3.37, 30.73], [2.7, 5.2, 30.8], [0.22, 5.19, 30.66], [4.38, 5.2, 28.68], [3.23, 3.38, 28.89], [0.7, 3.35, 28.87], [1.91, 3.38, 27.26], [2.99, 5.19, 27.07], [0.58, 5.21, 27.06], [1.96, 7.02, 44.85], [3.06, 8.85, 45.13], [0.66, 8.85, 45.09], [4.43, 8.85, 43.48], [3.27, 7.02, 43.29], [0.75, 7.02, 43.27], [1.76, 7.02, 41.39], [2.73, 8.85, 41.41], [0.24, 8.85, 41.5], [4.21, 8.85, 39.68], [3.19, 7.02, 39.68], [0.68, 7.02, 39.68], [1.72, 7.02, 37.88], [2.75, 8.85, 37.88], [0.26, 8.84, 37.88], [4.21, 8.85, 36.09], [3.19, 7.02, 36.09], [0.68, 7.02, 36.09], [1.72, 7.02, 34.29], [2.75, 8.85, 34.29], [0.26, 8.84, 34.29], [4.21, 8.85, 32.49], [3.19, 7.02, 32.49], [0.68, 7.02, 32.49], [1.74, 7.03, 30.74], [2.72, 8.85, 30.77], [0.23, 8.82, 30.7], [4.37, 8.85, 28.71], [3.22, 7.01, 28.89], [0.7, 7.04, 28.88], [1.91, 7.03, 27.26], [2.99, 8.86, 27.11], [0.58, 8.93, 27.1], [1.96, 10.68, 44.85], [3.06, 1.54, 45.13], [0.66, 1.54, 45.09], [4.43, 1.54, 43.48], [3.27, 10.68, 43.29], [0.75, 10.68, 43.27], [1.76, 10.68, 41.39], [2.73, 1.54, 41.41], [0.24, 1.54, 41.5], [4.21, 1.54, 39.68], [3.19, 10.68, 39.68], [0.68, 10.68, 39.68], [1.72, 10.68, 37.88], [2.75, 1.53, 37.88], [0.26, 1.53, 37.88], [4.21, 1.54, 36.09], [3.19, 10.68, 36.09], [0.68, 10.68, 36.09], [1.72, 10.68, 34.29], [2.75, 1.53, 34.29], [0.26, 1.53, 34.29], [4.21, 1.54, 32.49], [3.19, 10.68, 32.49], [0.68, 10.68, 32.49], [1.76, 10.68, 30.77], [2.72, 1.54, 30.78], [0.23, 1.56, 30.69], [4.36, 1.54, 28.71], [3.21, 10.68, 28.94], [0.68, 10.67, 28.98], [1.86, 10.68, 27.36], [2.98, 1.54, 27.11], [0.56, 1.41, 27.09]], "relaxed_positions_A": [[3.21, 4.76, 6.71], [1.49, 2.9, 7.96], [0.85, 0.16, 8.02], [0.01, 1.8, 8.65], [2.48, 4.57, 8.45], [4.04, 3.46, 9.03], [3.37, 0.79, 9.04], [1.83, 4.37, 10.32], [0.79, 1.62, 10.47], [4.13, 5.19, 11.7], [3.41, 2.42, 11.71], [2.5, 4.13, 12.26], [5.0, 1.39, 12.26], [1.61, 0.37, 12.8], [0.87, 3.08, 12.8], [4.26, 1.16, 14.08], [3.24, 3.89, 14.12], [1.63, 1.98, 15.39], [0.89, 4.69, 15.4], [5.0, 0.93, 15.94], [2.5, 3.67, 15.94], [4.11, 2.65, 16.48], [3.37, 5.36, 16.48], [1.76, 3.44, 17.76], [0.74, 0.69, 17.8], [4.13, 4.26, 19.07], [3.39, 1.48, 19.08], [2.5, 3.2, 19.63], [-0.0, 0.46, 19.61], [1.6, 4.92, 20.14], [0.88, 2.12, 20.19], [4.27, 0.21, 21.45], [3.24, 2.85, 21.51], [1.56, 1.06, 23.08], [1.0, 3.84, 22.65], [4.89, 10.95, 23.31], [2.53, 2.78, 23.35], [4.04, 1.64, 23.94], [3.59, 4.4, 23.81], [1.65, 3.11, 25.05], [3.21, 10.24, 6.71], [1.49, 8.38, 7.96], [0.85, 5.64, 8.02], [0.01, 7.29, 8.65], [2.48, 10.06, 8.45], [4.04, 8.94, 9.03], [3.37, 6.27, 9.04], [1.83, 9.86, 10.32], [0.79, 7.1, 10.47], [4.13, 10.68, 11.7], [3.41, 7.91, 11.71], [2.5, 9.62, 12.26], [5.0, 6.87, 12.26], [1.61, 5.86, 12.8], [0.87, 8.57, 12.8], [4.26, 6.65, 14.08], [3.24, 9.38, 14.12], [1.63, 7.46, 15.39], [0.89, 10.17, 15.4], [5.0, 6.41, 15.94], [2.5, 9.15, 15.94], [4.11, 8.14, 16.48], [3.37, 10.85, 16.48], [1.76, 8.93, 17.76], [0.74, 6.17, 17.8], [4.13, 9.74, 19.07], [3.39, 6.97, 19.08], [2.51, 8.68, 19.64], [0.0, 5.95, 19.6], [1.59, 10.4, 20.19], [0.86, 7.64, 20.16], [4.24, 5.73, 21.4], [3.18, 8.53, 21.58], [1.68, 6.53, 22.6], [0.96, 9.29, 23.15], [0.09, 5.5, 23.2], [2.55, 8.13, 23.42], [4.22, 7.14, 23.82], [3.43, 9.81, 24.04], [1.78, 7.31, 25.01], [1.94, 3.37, 44.82], [3.04, 5.2, 45.11], [0.64, 5.2, 45.06], [4.41, 5.19, 43.46], [3.26, 3.37, 43.26], [0.73, 3.37, 43.24], [1.74, 3.37, 41.36], [2.71, 5.2, 41.38], [0.22, 5.19, 41.47], [4.2, 5.2, 39.65], [3.17, 3.37, 39.65], [0.66, 3.37, 39.65], [1.71, 3.36, 37.86], [2.74, 5.19, 37.86], [0.25, 5.19, 37.86], [4.2, 5.2, 36.06], [3.17, 3.37, 36.06], [0.66, 3.37, 36.06], [1.71, 3.36, 34.26], [2.74, 5.19, 34.26], [0.25, 5.19, 34.26], [4.2, 5.2, 32.46], [3.17, 3.37, 32.46], [0.66, 3.37, 32.46], [1.74, 3.37, 30.72], [2.72, 5.2, 30.74], [0.23, 5.19, 30.63], [4.38, 5.2, 28.67], [3.22, 3.38, 28.87], [0.69, 3.35, 28.84], [1.91, 3.38, 27.26], [3.0, 5.19, 27.03], [0.59, 5.21, 27.03], [1.94, 7.03, 44.82], [3.04, 8.85, 45.11], [0.64, 8.85, 45.06], [4.41, 8.85, 43.46], [3.26, 7.02, 43.26], [0.73, 7.02, 43.24], [1.74, 7.03, 41.36], [2.71, 8.85, 41.38], [0.22, 8.85, 41.47], [4.2, 8.85, 39.65], [3.17, 7.03, 39.65], [0.66, 7.02, 39.65], [1.71, 7.02, 37.86], [2.74, 8.85, 37.86], [0.25, 8.84, 37.86], [4.2, 8.85, 36.06], [3.17, 7.03, 36.06], [0.66, 7.02, 36.06], [1.71, 7.02, 34.26], [2.74, 8.85, 34.26], [0.25, 8.84, 34.26], [4.2, 8.85, 32.46], [3.17, 7.03, 32.46], [0.66, 7.02, 32.46], [1.74, 7.03, 30.73], [2.73, 8.85, 30.71], [0.24, 8.83, 30.66], [4.36, 8.85, 28.7], [3.22, 7.01, 28.86], [0.69, 7.04, 28.85], [1.9, 7.02, 27.26], [3.0, 8.85, 27.05], [0.58, 8.94, 27.06], [1.94, 10.68, 44.82], [3.04, 1.54, 45.11], [0.64, 1.54, 45.06], [4.41, 1.54, 43.46], [3.26, 10.68, 43.26], [0.73, 10.68, 43.24], [1.74, 10.68, 41.36], [2.71, 1.54, 41.38], [0.22, 1.54, 41.47], [4.2, 1.54, 39.65], [3.17, 10.68, 39.65], [0.66, 10.68, 39.65], [1.71, 10.68, 37.86], [2.74, 1.53, 37.86], [0.25, 1.53, 37.86], [4.2, 1.54, 36.06], [3.17, 10.68, 36.06], [0.66, 10.68, 36.06], [1.71, 10.68, 34.26], [2.74, 1.53, 34.26], [0.25, 1.53, 34.26], [4.2, 1.54, 32.46], [3.17, 10.68, 32.46], [0.66, 10.68, 32.46], [1.75, 10.68, 30.75], [2.73, 1.54, 30.72], [0.24, 1.56, 30.66], [4.36, 1.54, 28.7], [3.21, 10.68, 28.89], [0.67, 10.67, 28.94], [1.87, 10.68, 27.34], [2.99, 1.55, 27.05], [0.57, 1.43, 27.07]], "largest_force_eV_per_A": 0.031}, "notes_on_the_results": {"warnings": ["The slab of ZnSnF₆ carries a field, by which its levels are put 0.15 eV lower at the interface than in its middle. The values are less sure for that.", "ZnSnF₆'s bare levels, and so the dipole, are those of its partly filled plane, and may be far from a real surface's. So may the line-up, where the crystals hardly bond.", "The slab of ZrO₂ carries a field, by which its levels are put 0.12 eV higher at the interface than in its middle. The values are less sure for that."]}, "run_times": ["structure search with the learned potential PET-MAD and D3 (179 atoms): 599 s on 16 vCPUs (AMD EPYC).", "r²SCAN+rVV10 potentials and edges of a bulk crystal in our DFT code, 2 runs (6 to 8 atoms): 4 s each on 16 vCPUs (AMD EPYC).", "HSE06 band edges of a bulk crystal in our DFT code, 2 runs (6 to 8 atoms): 6 to 13 s each on 16 vCPUs (AMD EPYC).", "r²SCAN+rVV10 relaxation of a slab in our DFT code, 3 runs (80 to 179 atoms): 84 to 506 s each on 16 vCPUs (AMD EPYC).", "r²SCAN+rVV10 single point of a slab in our DFT code, 3 runs (80 to 179 atoms): 21 to 215 s each on 16 vCPUs (AMD EPYC)."]}